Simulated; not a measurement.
{"film": "amorphous Ga–Zn oxide (Ga:Zn = 1:1)", "defect": "an oxygen vacancy", "series": "Oxygen vacancies in amorphous Ga–Zn oxide (Ga:Zn = 1:1), from site to site", "method": "Plane-wave PAW DFT in our DFT code, at the one k-point (¼, ¼, ¼) and at the film's own fixed lattice. r²SCAN found the structures, with the middle of a smooth cutoff at 330 eV in the searches and then at 540 eV. HSE06, DD-PBE0 and HISS are single points at those structures, at 510 eV. DD-PBE0 has 1/ε∞ = 0.306 of exact exchange, by the film's calculated ε∞, and HISS is a double range-separated hybrid. An even number of electrons was relaxed without spin, and then tested for a lower magnetic state in r²SCAN, but in the hybrids only at saddles with a narrow gap. \"HSE06, relaxed\" is no single point, but has each structure converged again in HSE06. At each charge DFT relaxed starting structures about the site, and for a full shell that stayed there a learned potential proposed more. The lowest form at the site was taken, which needn't be the lowest in the cell. Where hops were searched, it then settled, step by step, into any lower minimum that it reaches with its electrons kept, either over less than 0.2 eV or, if that minimum is no hop away, by a way no higher than its lowest hop. Values are for the settled form unless they say otherwise. A vacancy lies at that O site of the perfect film which is left over when all O are matched to those by the least movement, so it can move while trapped electrons stay on some of the same metals. An ionised one often settles at another site, and its main level then includes that move. Annealing, which wasn't done, would let an ionised one find lower sites and the glass close up further about it, and so raise its levels. A hop moves an O or H by over 1.5 Å to another site, or changes what an H is bonded to. It keeps any trapped electrons at every minimum and saddle on its way, and in r²SCAN has a barrier back of at least 0.15 eV. Its barrier is r²SCAN's highest saddle over the start, with no zero-point energy or correction for images. Where it has several, those within 0.1 eV of that one were tested too, and some lower ones, as where its prefactor is large. Its rate adds the waiting time over any of them that lengthens the wait by a quarter or more in some method. An untested one may still be the slowest. A rate is along that one way, and counts no time in any minimum but the start. A hop's end may fall further. A single hop may be undone, so these aren't the activation energies of diffusion. Climbing-image nudged elastic bands (NEBs) ran towards the likeliest neighbouring minima. A saddle was sought at each hump, and any that converged was relaxed down both sides, until saddles, or NEBs with no hump, joined the two ends, or a few rounds had run. The lowest hops found are given, with each sort of end in turn. Rates are from harmonic transition-state theory with quantum modes and no thermal expansion, times Skodje and Truhlar's tunnelling factor for a parabolic barrier. A prefactor is one saddle's rate divided by exp(−barrier/kT), so it includes the zero-point energy, which the barrier leaves out. Every method's rate has r²SCAN's prefactor, in which any other mode within 15 cm⁻¹ of zero counts as 15. The modes are the whole cell's, at the lower cutoff. Structures and charges are r²SCAN's. In, Ga and Zn count as bonded to O within 2.65, 2.35 and 2.5 Å, and to H within 2.45, 2.2 and 2.25. A bond to O is broken or made if it passes that by 0.15 Å on both sides. Coordinates are in Å from the O, the vacant site, the H or the middle of two H.", "film's_making": "The film is modelled by 8 cubic, periodic and stoichiometric cells of 162 atoms, with no surface and no hydrogen of their own. A learned potential cooled each from a melt, at 10 K/ps from 1,900 to 700 K, at no pressure. r²SCAN relaxed the cells to zero pressure, though a cube keeps a shear stress of about 1 GPa, and aged them: it put a vacancy (neutral, and +2) or a proton at each O, or a hydride beside each metal atom, relaxed, undid that and relaxed again, and kept any form that was over 0.04 eV lower with no O–O or metal–metal bond. A wider search can still find lower ones. A sputtered or ALD film isn't made so, and its structure may differ.", "known_errors": "At 34 sites r²SCAN's search was repeated with twice the effort and another seed. Of their 50 lowest barriers, 37 stayed within 0.05 eV. The rest moved by a median of 24%, and three several-fold, mostly as the defect began in another form. At the full cutoff and with opposite finite differences, 12 hops' r²SCAN prefactors moved by 0.08 of a decade (root mean square; 20%), but the harmonic approximation itself wasn't tested. Converged again in cells eight times as large, in r²SCAN at the lower cutoff, 61 barriers moved by 0.10 eV (root mean square; 12% of their mean), and most where the defect rearranges the film widely. Nine more had saddles whose filled level lay over r²SCAN's conduction edge or within 0.3 eV of it, and at least four of those ionised. Even with their electrons kept at the defect, the nine fell by 25% on average (17% in HSE06 at those structures), and two by over 75%. At the same structures, 31 r²SCAN barriers differed in VASP by 0.05 eV (root mean square; 6%). Against the RPA at the same structures, 36 barriers of defects with H were on average 12% lower in r²SCAN, and 7 to 8% in HSE06 and DD-PBE0, while HISS's scattered by 12%. For 24 of bare vacancies, the root mean square difference was 5% in HSE06 and DD-PBE0, 10% in r²SCAN and 14% in HISS. ", "lab_check": "We found no measured barrier or rate that is known to be this defect's, so these values are unchecked. Models of films' anneals and transistors' drift that were built on like calculations have missed their tests against measurements.", "cell": {"atoms": "Ga36 Zn36 O90", "side_Å": 12.71, "film's_density_g/cm³": 5.17}, "site": "cell 3, site 80 (Ga2Zn), an O that was chosen at random, apart from its cell's others", "charges": [{"charge": "+2", "start": {"vacant_O_site_in_the_perfect_film": {"its_metals_(and_how_many_O_each_has)": "Ga at 1.82 Å (4 O), Ga at 1.86 Å (4 O), Zn at 2.01 Å (5 O)", "Bader_charge_e": -1.31, "electron's_potential_energy_over_the_mean_at_O_eV": -0.04}}, "search": "12 relaxations at neighbouring places, 21 NEBs and 27 saddles", "hops": [{"hop": "the vacancy moves", "saddles_on_the_way": 3, "at_the_highest": "a rearrangement on the way", "film's_change": {"furthest_move": "O by 2.44 Å", "move_over_0.5_Å": "2 O, 2 Ga and 2 Zn", "bonds_broken": "3 Ga–O and 2 Zn–O", "bonds_made": "2 Ga–O and 2 Zn–O"}, "saddle": {"its_unstable_mode_moves_most": "O", "moving_O's_metals": "Ga at 1.91 Å (5 O), Zn at 1.98 Å (4 O), Ga at 2.31 Å (5 O)", "atoms_within_3.5_Å_of_the_moving_O_xyz": "O 0.00 0.00 0.00; Ga -0.23 1.87 -0.32; Zn 0.61 0.41 1.84; Ga -1.92 -0.70 -1.07; O -1.58 1.09 -1.67; Ga 2.41 -0.93 0.15; O 0.58 2.27 1.37; O 1.40 -2.46 0.11; O -1.38 -2.44 -0.64; Ga 0.36 -2.67 -1.40; O 2.97 0.25 -1.14; O -0.61 -0.06 3.20; O 0.94 2.74 -1.57; O 2.69 -0.05 1.95; O -1.75 2.87 0.14", "imaginary_wavenumber_cm⁻¹": 138}, "end": {"metals_about_the_emptied_site": "Ga2Zn"}, "end_over_the_start_eV": {"r²SCAN": -0.52, "HSE06": -0.5, "DD-PBE0": -0.48, "HISS": -0.45, "HSE06, relaxed": -0.5}, "barrier_eV": {"r²SCAN": 0.64, "HSE06": 0.68, "DD-PBE0": 0.74, "HISS": 0.83, "HSE06, relaxed": 0.69}, "barrier's_range_across_methods": {"eV": 0.19, "percent_of_their_mean": 26}, "zero-point_change_eV": -0.05, "other_saddles_that_slow_it": [{"over_r²SCAN's_highest_eV": {"r²SCAN": 0.0, "HSE06": -0.01, "DD-PBE0": -0.01, "HISS": -0.01}, "imaginary_wavenumber_cm⁻¹": 105, "zero-point_change_eV": -0.05, "prefactor_THz": {"100 °C": 78.0, "250 °C": 65.0, "400 °C": 60.0}}], "rates": {"100 °C": {"prefactor_THz": 35.0, "log10_of_the_rate_per_second": {"r²SCAN": 4.8, "HSE06": 4.2, "DD-PBE0": 3.4, "HISS": 2.2, "HSE06, relaxed": 4.2}, "range_in_decades": 2.5}, "250 °C": {"prefactor_THz": 29.0, "log10_of_the_rate_per_second": {"r²SCAN": 7.1, "HSE06": 6.8, "DD-PBE0": 6.2, "HISS": 5.3, "HSE06, relaxed": 6.7}, "range_in_decades": 1.8}, "400 °C": {"prefactor_THz": 27.0, "log10_of_the_rate_per_second": {"r²SCAN": 8.5, "HSE06": 8.2, "DD-PBE0": 7.8, "HISS": 7.1, "HSE06, relaxed": 8.2}, "range_in_decades": 1.4}}, "notes": ["Its rates count the other saddle given too, while the barrier and the prefactor beside them are those of r²SCAN's highest alone. A height over it is from single points at both saddles, as the search left them, with spin tested only at a narrow gap. Relaxed HSE06 takes HSE06's."]}, {"hop": "the vacancy moves", "saddles_on_the_way": 3, "at_the_highest": "a rearrangement on the way", "film's_change": {"furthest_move": "O by 2.00 Å", "move_over_0.5_Å": "3 O, 2 Ga and 1 Zn", "bonds_broken": "2 Ga–O and 1 Zn–O", "bonds_made": "2 Ga–O and 2 Zn–O"}, "saddle": {"its_unstable_mode_moves_most": "O", "moving_O's_metals": "Ga at 1.82 Å (4 O), Zn at 1.95 Å (5 O), Zn at 2.32 Å (4 O)", "atoms_within_3.5_Å_of_the_moving_O_xyz": "O 0.00 0.00 0.00; Ga 1.69 0.10 -0.66; Zn -1.44 1.05 0.79; Zn -1.83 -0.33 -1.38; O -1.92 -0.97 1.51; Ga 1.20 -0.44 2.53; O 2.09 -1.73 -0.80; O 1.50 1.28 -2.05; O -1.20 2.68 -0.78; O 1.33 -2.21 2.18; Zn 0.61 2.98 -1.47; Ga 1.48 -3.02 0.43; O -3.34 0.69 -0.05; O 3.34 0.80 -0.08; O -1.33 2.15 2.34", "imaginary_wavenumber_cm⁻¹": 183}, "end": {"metals_about_the_emptied_site": "GaZn2"}, "end_over_the_start_eV": {"r²SCAN": -1.14, "HSE06": -1.06, "DD-PBE0": -1.05, "HISS": -1.0, "HSE06, relaxed": -1.07}, "barrier_eV": {"r²SCAN": 0.67, "HSE06": 0.79, "DD-PBE0": 0.83, "HISS": 0.96, "HSE06, relaxed": 0.78}, "barrier's_range_across_methods": {"eV": 0.29, "percent_of_their_mean": 36}, "zero-point_change_eV": -0.07, "other_saddles_that_slow_it": [{"over_r²SCAN's_highest_eV": {"r²SCAN": -0.03, "HSE06": -0.1, "DD-PBE0": -0.1, "HISS": -0.13}, "imaginary_wavenumber_cm⁻¹": 138, "zero-point_change_eV": -0.05, "prefactor_THz": {"100 °C": 35.0, "250 °C": 29.0, "400 °C": 27.0}}, {"over_r²SCAN's_highest_eV": {"r²SCAN": -0.04, "HSE06": -0.11, "DD-PBE0": -0.1, "HISS": -0.14}, "imaginary_wavenumber_cm⁻¹": 105, "zero-point_change_eV": -0.05, "prefactor_THz": {"100 °C": 78.0, "250 °C": 65.0, "400 °C": 60.0}}], "rates": {"100 °C": {"prefactor_THz": 190.0, "log10_of_the_rate_per_second": {"r²SCAN": 4.6, "HSE06": 3.6, "DD-PBE0": 2.9, "HISS": 1.2, "HSE06, relaxed": 3.6}, "range_in_decades": 3.4}, "250 °C": {"prefactor_THz": 150.0, "log10_of_the_rate_per_second": {"r²SCAN": 7.0, "HSE06": 6.4, "DD-PBE0": 5.9, "HISS": 4.8, "HSE06, relaxed": 6.4}, "range_in_decades": 2.3}, "400 °C": {"prefactor_THz": 130.0, "log10_of_the_rate_per_second": {"r²SCAN": 8.4, "HSE06": 7.9, "DD-PBE0": 7.5, "HISS": 6.7, "HSE06, relaxed": 7.9}, "range_in_decades": 1.7}}, "notes": ["Its rates count the other saddles given too, while the barrier and the prefactor beside them are those of r²SCAN's highest alone. A height over it is from single points at both saddles, as the search left them, with spin tested only at a narrow gap. Relaxed HSE06 takes HSE06's."]}, {"hop": "the vacancy moves", "saddles_on_the_way": 2, "film's_change": {"furthest_move": "O by 2.56 Å", "move_over_0.5_Å": "7 O, 1 Ga and 5 Zn", "bonds_broken": "4 Ga–O and 7 Zn–O", "bonds_made": "3 Ga–O and 5 Zn–O"}, "saddle": {"its_unstable_mode_moves_most": "O", "moving_O's_metals": "Zn at 2.00 Å (4 O), Zn at 2.03 Å (4 O), Zn at 2.06 Å (5 O)", "atoms_within_3.5_Å_of_the_moving_O_xyz": "O 0.00 0.00 0.00; Zn -0.46 1.83 -0.67; Zn -0.27 -2.01 -0.13; Zn -0.85 -0.28 1.86; Ga 2.20 0.27 1.17; O 1.04 0.50 2.50; Ga -2.66 -0.23 -0.76; O -0.16 -2.20 2.05; O 2.50 -1.48 0.81; O -0.18 2.87 0.95; O -2.33 1.53 -1.26; O -1.84 -1.16 -2.18; O -2.88 -0.53 1.09; Ga 0.27 2.20 2.60; O 1.01 -3.15 -0.97", "imaginary_wavenumber_cm⁻¹": 139}, "end": {"metals_about_the_emptied_site": "GaZn3"}, "end_over_the_start_eV": {"r²SCAN": -1.92, "HSE06": -2.05, "DD-PBE0": -2.07, "HISS": -2.17, "HSE06, relaxed": -2.05}, "barrier_eV": {"r²SCAN": 0.79, "HSE06": 0.86, "DD-PBE0": 0.92, "HISS": 1.08, "HSE06, relaxed": 0.86}, "barrier's_range_across_methods": {"eV": 0.29, "percent_of_their_mean": 32}, "zero-point_change_eV": -0.08, "rates": {"100 °C": {"prefactor_THz": 93.0, "log10_of_the_rate_per_second": {"r²SCAN": 3.3, "HSE06": 2.4, "DD-PBE0": 1.5, "HISS": -0.6, "HSE06, relaxed": 2.4}, "range_in_decades": 3.9}, "250 °C": {"prefactor_THz": 66.0, "log10_of_the_rate_per_second": {"r²SCAN": 6.2, "HSE06": 5.5, "DD-PBE0": 4.9, "HISS": 3.4, "HSE06, relaxed": 5.6}, "range_in_decades": 2.8}, "400 °C": {"prefactor_THz": 57.0, "log10_of_the_rate_per_second": {"r²SCAN": 7.8, "HSE06": 7.3, "DD-PBE0": 6.9, "HISS": 5.7, "HSE06, relaxed": 7.4}, "range_in_decades": 2.1}}}, {"hop": "the vacancy moves", "saddles_on_the_way": 3, "film's_change": {"furthest_move": "O by 2.83 Å", "move_over_0.5_Å": "5 O, 5 Ga and 3 Zn", "bonds_broken": "5 Ga–O and 5 Zn–O", "bonds_made": "3 Ga–O and 5 Zn–O"}, "saddle": {"its_unstable_mode_moves_most": "O", "moving_O's_metals": "Ga at 1.73 Å (3 O), Ga at 1.83 Å (4 O)", "atoms_within_3.5_Å_of_the_moving_O_xyz": "O 0.00 0.00 0.00; Ga -0.16 0.55 -1.63; Ga 0.44 0.31 1.75; O 0.65 -1.52 2.04; Ga 0.28 -2.75 0.72; O -0.99 0.42 2.88; O -1.31 -0.14 -2.81; O 0.71 2.02 -2.26; O -3.02 -0.06 0.77; O 1.65 1.49 2.41; O -1.31 -3.06 -0.03; Zn -2.80 1.89 0.28; Zn -2.62 -2.02 0.86; O 3.08 1.62 -0.34", "imaginary_wavenumber_cm⁻¹": 71}, "end": {"metals_about_the_emptied_site": "Ga3"}, "end_over_the_start_eV": {"r²SCAN": 0.36, "HSE06": 0.36, "DD-PBE0": 0.36, "HISS": 0.34, "HSE06, relaxed": 0.35}, "barrier_eV": {"r²SCAN": 0.97, "HSE06": 0.98, "DD-PBE0": 1.02, "HISS": 1.05, "HSE06, relaxed": 0.98}, "barrier's_range_across_methods": {"eV": 0.09, "percent_of_their_mean": 9}, "zero-point_change_eV": -0.01, "other_saddles_that_slow_it": [{"over_r²SCAN's_highest_eV": {"r²SCAN": -0.05, "HSE06": -0.06, "DD-PBE0": -0.05, "HISS": -0.03}, "imaginary_wavenumber_cm⁻¹": 51, "zero-point_change_eV": -0.03, "prefactor_THz": {"100 °C": 130.0, "250 °C": 120.0, "400 °C": 120.0}}], "rates": {"100 °C": {"prefactor_THz": 50.0, "log10_of_the_rate_per_second": {"r²SCAN": 0.6, "HSE06": 0.4, "DD-PBE0": -0.1, "HISS": -0.6, "HSE06, relaxed": 0.5}, "range_in_decades": 1.2}, "250 °C": {"prefactor_THz": 53.0, "log10_of_the_rate_per_second": {"r²SCAN": 4.4, "HSE06": 4.2, "DD-PBE0": 3.9, "HISS": 3.5, "HSE06, relaxed": 4.3}, "range_in_decades": 0.9}, "400 °C": {"prefactor_THz": 54.0, "log10_of_the_rate_per_second": {"r²SCAN": 6.4, "HSE06": 6.3, "DD-PBE0": 6.0, "HISS": 5.7, "HSE06, relaxed": 6.4}, "range_in_decades": 0.7}}, "notes": ["Its rates count the other saddle given too, while the barrier and the prefactor beside them are those of r²SCAN's highest alone. A height over it is from single points at both saddles, as the search left them, with spin tested only at a narrow gap. Relaxed HSE06 takes HSE06's."]}]}, {"charge": "0", "start": {"vacant_O_site_in_the_perfect_film": {"its_metals_(and_how_many_O_each_has)": "Ga at 1.82 Å (4 O), Ga at 1.86 Å (4 O), Zn at 2.01 Å (5 O)", "Bader_charge_e": -1.31, "electron's_potential_energy_over_the_mean_at_O_eV": -0.04}, "trapped_electrons": {"in_a_bond_whose_level_is_mixed_with_r²SCAN's_highest_valence_state,_or_lies_under_it": "Ga with 3 O (and gains 0.70 e), Ga with 3 O (and gains 0.53 e)", "closest_of_those_metals": "Ga–Ga at 2.63 Å, against 3.26 in the perfect film"}}, "search": "13 relaxations at neighbouring places, 14 NEBs and 15 saddles", "ionising": "It can give electrons to the conduction band. In r²SCAN the lowest such way found has its top 1.62 eV over the start. That is only an upper bound, and has no rate, since the band lies well over its true edge at this k-point. That way is lower than any hop that was found at this charge, so in r²SCAN it would probably ionise first.", "hops": [{"hop": "the vacancy moves", "saddles_on_the_way": 3, "film's_change": {"furthest_move": "O by 3.29 Å", "move_over_0.5_Å": "1 O and 1 Zn", "bonds_broken": "1 Ga–O and 2 Zn–O", "bonds_made": "2 Ga–O and 1 Zn–O"}, "saddle": {"its_unstable_mode_moves_most": "O", "moving_O's_metals": "Zn at 1.87 Å (4 O), Zn at 2.05 Å (4 O), Ga at 2.18 Å (4 O), Zn at 2.37 Å (4 O)", "atoms_within_3.5_Å_of_the_moving_O_xyz": "O 0.00 0.00 0.00; Zn -0.06 1.02 -1.56; Zn -1.99 -0.44 0.24; Ga 0.53 -1.95 -0.82; Zn 0.89 2.00 0.92; O -2.08 0.95 -1.27; O 1.71 -0.67 -1.92; O -2.02 0.15 2.07; Ga 0.60 -2.36 1.67; O 2.62 1.31 0.53; Ga 3.04 0.26 -0.95; O -0.67 -2.20 -2.30; O -0.64 3.09 1.01; Zn -2.18 2.62 -0.11; O 1.98 -1.34 2.53", "imaginary_wavenumber_cm⁻¹": 118}, "end": {"trapped_electrons": {"of_the_highest_filled_level": "Zn with 2 O has 24% (and gains 0.55 e), Zn with 3 O has 23% (and gains 0.55 e)", "closest_of_those_metals": "Zn–Zn at 2.41 Å, against 3.27 in the perfect film"}, "metals_about_the_emptied_site": "GaZn2"}, "end_over_the_start_eV": {"r²SCAN": -0.87, "HSE06": -0.88, "DD-PBE0": -0.88, "HISS": -0.89, "HSE06, relaxed": -0.88}, "barrier_eV": {"r²SCAN": 1.62, "HSE06": 1.71, "DD-PBE0": 1.77, "HISS": 1.92, "HSE06, relaxed": 1.71}, "barrier's_range_across_methods": {"eV": 0.29, "percent_of_their_mean": 17}, "zero-point_change_eV": -0.05, "other_saddles_that_slow_it": [{"over_r²SCAN's_highest_eV": {"r²SCAN": -0.07, "HSE06": 0.09, "DD-PBE0": 0.21, "HISS": 0.29}, "imaginary_wavenumber_cm⁻¹": 134, "zero-point_change_eV": -0.05, "prefactor_THz": {"100 °C": 150.0, "250 °C": 130.0, "400 °C": 120.0}}], "rates": {"100 °C": {"prefactor_THz": 260.0, "log10_of_the_rate_per_second": {"HSE06": -10.2, "DD-PBE0": -12.5, "HISS": -15.7, "HSE06, relaxed": -10.2}, "range_in_decades": 5.5}, "250 °C": {"prefactor_THz": 230.0, "log10_of_the_rate_per_second": {"HSE06": -3.3, "DD-PBE0": -4.9, "HISS": -7.2, "HSE06, relaxed": -3.3}, "range_in_decades": 3.9}, "400 °C": {"prefactor_THz": 220.0, "log10_of_the_rate_per_second": {"HSE06": 0.6, "DD-PBE0": -0.7, "HISS": -2.5, "HSE06, relaxed": 0.5}, "range_in_decades": 3.0}}, "notes": ["Its rates count the other saddle given too, while the barrier and the prefactor beside them are those of r²SCAN's highest alone. A height over it is from single points at both saddles, as the search left them, with spin tested only at a narrow gap. Relaxed HSE06 takes HSE06's.", "It has no rate in r²SCAN, where at another of its saddles the highest filled level lies over the conduction edge or within 0.3 eV of it."]}]}], "note_on_the_runs": "A run of rough relaxations has up to four, with the time of all and the steps of the longest.", "run_times": ["rough r²SCAN relaxations of a search, in our DFT code, 7 runs (161 atoms): 198 to 1,733 s each on 4 vCPUs (AMD EPYC, Intel Xeon).", "rough r²SCAN bands, with their saddles and descents, in our DFT code, 34 runs (161 atoms): 415 to 7,015 s each on 4 vCPUs (AMD EPYC, Intel Xeon).", "rough r²SCAN bands, with their saddles and descents, in our DFT code (161 atoms): 306 s on 8 vCPUs (AMD EPYC).", "r²SCAN saddle search and single point, in our DFT code, 6 runs (161 atoms): 195 to 352 s each on 8 vCPUs (AMD EPYC, Intel Xeon).", "single points in HSE06, DD-PBE0, HISS, with the search for lower states, in our DFT code, 10 runs (161 atoms): 38 to 56 s each on one H100.", "HSE06 saddle search and single point, in our DFT code, 5 runs (161 atoms): 27 to 45 s each on one H100.", "r²SCAN relaxation and single point, in our DFT code, 5 runs (161 atoms): 194 to 523 s each on 8 vCPUs (AMD EPYC, Intel Xeon).", "HSE06 relaxation and single point, in our DFT code, 5 runs (161 atoms): 20 to 29 s each on one H100.", "the whole cell's rough r²SCAN force constants, by finite differences, in our DFT code, 10 runs (161 atoms): 147 to 205 s each on one H100.", "single points in r²SCAN, HSE06, DD-PBE0, HISS, with the search for lower states, in our DFT code, 8 runs (161 atoms): 41 to 122 s each on one H100."]}